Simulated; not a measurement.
{"property": "nucleation of a metal on a surface: a small cluster, flat against heaped", "metal": "Mn", "atoms": 3, "substrate": "Ru(0001), with a full layer of H in fcc hollows", "series": ["Mn clusters on Ru(0001), with a full layer of H in fcc hollows, by the number of atoms", "Clusters of 3 atoms on Ru(0001), with a full layer of H in fcc hollows, by the metal", "Clusters of 3 Mn atoms, by the substrate"], "slab": "The slab was cut from the bulk crystal, with 4 atomic layers. The lowest 2 are held at the bulk's places. Its cell has 80 atoms.", "method": "Plane-wave PAW DFT, with a dipole correction, a 3×3 k-mesh and 0.15 eV of Gaussian smearing, from which the energies are extrapolated to none. r²SCAN+rVV10 (cutoff 510 eV) chose the structures. RPBE (510 eV) and PBEsol (510 eV) relaxed those again wherever they give a value, with no wider search. All are on r²SCAN+rVV10's lattice. In the DFT code each final energy had a search for lower electronic states with collinear spins, which doesn't try every magnetic order. There is no spin–orbit, zero-point or thermal term, and no vibrations were calculated. The free atom is in each method's lowest state, which needn't be the real atom's.", "search": "The learned potentials PET-MAD-S v1.6.0 and PET-OMat-S v1.0.0 (with D3) and a third one relaxed 390 random, grown and altered starts, and any that split or came within 4.3 Å of its periodic image was dropped. r²SCAN+rVV10 at 450 eV on a 2×2 k-mesh shifted off Γ began to relax 14 of their low structures, and went on with 6, of which 3 had the full settings. A potential also chose some of the relaxations' steps, but every structure here ends on DFT's own forces (at most 0.06 eV/Å, or 0.08 in the other relaxed methods).", "definitions": "A cluster is heaped if an atom sits on top of others, or stands over 1.2 Å above one and clearly further from the slab, so an upright one counts. Any other is called flat, and can be tilted, puckered or even three-dimensional. Either may be a saddle. One under which a bond of the slab has parted counts apart, as reacted. Reactions, alloying and defects weren't searched for. But for their difference, the energies are of the lower of flat and heaped, and a positive binding is a gain.", "known_errors": "This method missed our own marks against measurements. In r²SCAN+rVV10, dimers' binding on metals had a median error of 47% (0.09 eV; always guessing the measured median gives 34%), too strong in 6 of 14, with the right sign in 10 of 11 changes over 0.1 eV. Lone atoms' binding, nearly all on metals, had a median error of 26% (0.53 eV; always guessing the measured median gives 15%), too strong in 21 of 26, with the right sign in 48 of 62 changes over 0.1 eV. Whether the flat cluster of six is the lower gave the observed wetting in 50 of 59 pairs, and wrongly said 'wets' in 9 and 'does not wet' in 0, while guessing that metals alone are wetted gets 50. No nitride, silica or passivated face was among these. A search of twice the effort from another seed, on 25 random pairs of this sort, ended over 0.1 eV lower for 8 of 129 structures and as much higher for 1 (by at most 1.2 eV, or 11% of that one's binding against free atoms). It found 6 forms that the first hadn't, and missed 3. With a denser mesh (and a metal one layer thicker) or a wider sheet, the binding per atom of 12 clusters of four against free atoms moved by at most 0.09 eV (2%). Heaped less flat moved by at most 0.11 eV (10% of its mean size), but for one case whose new search missed the lowest heap, by 2.0 eV.", "doubts": ["Some of these results are doubtful; see the notes after them."], "energies_eV": {"heaped less flat, for the whole cluster (positive if flat is lower)": {"r²SCAN+rVV10": 1.49, "RPBE": 1.06}, "binding per atom, against lone adatoms": {"r²SCAN+rVV10": 0.31, "RPBE": 0.33, "PBEsol": 0.4}, "binding of the last atom, against a lone adatom": {"r²SCAN+rVV10": 0.69, "RPBE": 0.7, "PBEsol": 0.79}, "binding per atom, against free atoms": {"r²SCAN+rVV10": 2.93, "RPBE": 2.37, "PBEsol": 3.42}}, "agreement_on_the_sign": {"heaped less flat, for the whole cluster (positive if flat is lower)": "all 2 methods agree", "binding per atom, against lone adatoms": "all 3 methods agree"}, "changes_of_form": ["In PBEsol the heaped cluster reacted with the surface."], "reacted_over_the_lowest_intact_in_r²SCAN+rVV10_eV": -0.96, "structures_in_r²SCAN+rVV10": {"surface_cell_ang": [[10.79, 0.0], [-5.39, 9.34]], "flat": {"shape": "planar", "raised_atoms": 0, "distances_between_neighbours_ang": [2.62, 2.62, 2.73], "each_atom's_nearest_in_the_slab_ang": ["H 1.96, H 2.06, H 2.14, Ru 2.61, Ru 2.68, Ru 2.69", "H 1.97, H 2.11, H 2.11, Ru 2.67, Ru 2.67, Ru 2.71", "H 1.96, H 2.06, H 2.14, Ru 2.61, Ru 2.68, Ru 2.69"], "heights_over_the_clean_slab's_highest_atom_but_H_ang": [2.16, 2.18, 2.16], "largest_move_of_a_slab_atom_but_H_ang": 0.06, "bader_charge_e": 1.75, "atoms'_Hirshfeld_moments_muB": [4.3, -4.4, 4.3], "moment_of_the_cell_muB": 3.9, "work_function_eV": 4.17, "binding_within_the_cluster_lifted_off_and_frozen_eV": 1.89, "binding_of_that_frozen_cluster_to_the_slab_eV": 6.9, "distance_to_its_periodic_image_ang": 8.1, "atoms_from_its_middle_ang": ["Mn -0.04 -1.55 -0.01", "Mn -1.29 0.74 0.02", "Mn 1.33 0.81 -0.01"], "nearest_slab_atoms_ang": ["H 2.77 1.57 -1.09", "H 0.03 -3.19 -1.09", "H -2.70 1.56 -1.09", "H 0.01 2.14 -0.88", "H -1.84 -1.08 -0.88", "H 1.84 -1.07 -0.91", "Ru 1.37 2.34 -2.12", "Ru -1.34 -2.35 -2.12", "Ru -2.68 -0.03 -2.12", "Ru -1.32 2.33 -2.12", "Ru 1.39 -2.36 -2.13", "Ru 2.74 -0.03 -2.13", "Ru 0.04 -0.02 -2.22", "H 1.41 3.88 -1.13", "H -2.66 -3.17 -1.13", "H -4.04 -0.76 -1.13", "H -1.36 3.88 -1.13", "H 2.71 -3.16 -1.13", "H 4.09 -0.76 -1.13"]}, "heaped": {"shape": "planar", "raised_atoms": 1, "distances_between_neighbours_ang": [2.6, 2.6, 2.94], "each_atom's_nearest_in_the_slab_ang": ["H 1.92, H 1.99, H 2.08, Ru 2.64, Ru 2.69, Ru 2.74", "H 3.46", "H 1.92, H 1.99, H 2.08, Ru 2.64, Ru 2.69, Ru 2.74"], "heights_over_the_clean_slab's_highest_atom_but_H_ang": [2.21, 4.32, 2.21], "largest_move_of_a_slab_atom_but_H_ang": 0.04, "bader_charge_e": 1.35, "atoms'_Hirshfeld_moments_muB": [4.5, -4.4, 4.5], "moment_of_the_cell_muB": 3.7, "work_function_eV": 3.46, "binding_within_the_cluster_lifted_off_and_frozen_eV": 1.88, "binding_of_that_frozen_cluster_to_the_slab_eV": 5.42, "distance_to_its_periodic_image_ang": 7.8, "atoms_from_its_middle_ang": ["Mn -0.63 -1.33 -0.70", "Mn -0.21 0.12 1.41", "Mn 0.84 1.21 -0.70"], "nearest_slab_atoms_ang": ["H 2.20 1.92 -1.86", "H -0.56 -2.87 -1.86", "H -0.60 1.95 -1.86", "H -1.99 -0.45 -1.86", "H 0.98 -0.56 -1.77", "Ru 0.78 2.69 -2.89", "Ru -1.94 -2.02 -2.89", "Ru 0.79 -2.02 -2.88", "Ru 2.15 0.32 -2.88", "Ru -0.58 0.34 -2.87", "H 0.78 4.21 -1.85", "H -3.25 -2.78 -1.85", "H 2.11 -2.80 -1.86", "H 3.48 -0.43 -1.86"]}, "reacted": {"shape": "planar", "distances_between_neighbours_ang": [2.6, 2.61, 2.7], "each_atom's_nearest_in_the_slab_ang": ["H 1.78, H 1.78, H 1.94, Ru 2.66, Ru 2.66, Ru 2.67", "H 1.76, H 1.77, H 1.93, Ru 2.62, Ru 2.64, Ru 2.67", "H 1.77, H 1.78, H 1.93, Ru 2.62, Ru 2.64, Ru 2.66"], "heights_over_the_clean_slab's_highest_atom_but_H_ang": [2.15, 2.13, 2.13], "slab_bonds_parted": {"H–Ru": 9}, "largest_move_of_a_slab_atom_but_H_ang": 0.03, "bader_charge_e": 2.77, "atoms'_Hirshfeld_moments_muB": [3.9, -3.9, -3.9], "moment_of_the_cell_muB": -3.4, "work_function_eV": 4.53, "distance_to_its_periodic_image_ang": 8.1, "atoms_from_its_middle_ang": ["Mn 1.29 0.74 0.02", "Mn 0.03 -1.54 -0.01", "Mn -1.32 0.80 -0.01"], "nearest_slab_atoms_ang": ["H -1.27 -0.74 0.87", "H 1.33 -0.78 0.93", "H -0.01 1.54 0.92", "H -0.03 -3.14 -1.07", "H -2.74 1.55 -1.07", "H 2.68 1.56 -1.06", "Ru 1.33 -2.34 -2.14", "Ru -1.37 2.33 -2.14", "Ru -0.03 -0.01 -2.16", "Ru 2.67 -0.01 -2.13", "Ru -2.71 -0.01 -2.13", "Ru -1.37 -2.34 -2.13", "Ru 1.32 2.32 -2.13", "H 2.66 -3.10 -1.09", "H -1.36 3.86 -1.10", "H 3.99 -0.79 -1.09", "H 1.31 3.86 -1.09", "H -4.04 -0.79 -1.09", "H -2.70 -3.10 -1.09"]}}, "lone_adatom": {"binding_against_the_free_atom_eV": {"r²SCAN+rVV10": 2.62, "RPBE": 2.04, "PBEsol": 3.02}, "in_r²SCAN+rVV10": {"each_atom's_nearest_in_the_slab_ang": ["H 1.94, H 1.95, H 1.95, Ru 2.60, Ru 2.60, Ru 2.60"], "heights_over_the_clean_slab's_highest_atom_but_H_ang": [2.08], "largest_move_of_a_slab_atom_but_H_ang": 0.05, "bader_charge_e": 0.84, "atoms'_Hirshfeld_moments_muB": [4.4], "moment_of_the_cell_muB": 3.9, "work_function_eV": 4.15}}, "free_atom's_unpaired_electrons": {"r²SCAN+rVV10": 5.0, "RPBE": 5.0, "PBEsol": 5.0}, "clean_slab_in_r²SCAN+rVV10": {"work_function_eV": 5.06}, "other_runs": "Those of the lone adatom, the clean slab and the other references are in this pair's record of two atoms, and each smaller cluster's in its own.", "notes_on_the_results": {"doubts": ["With 1, 2 and 3 Mn a reacted structure lies lower in r²SCAN+rVV10, so the intact ones that the energies use are only metastable."]}, "run_times": ["relaxations with a learned potential, and not DFT, 3 runs (83 atoms): 1 to 6 s each on one shared H100.", "search for a cluster's structures on the learned potential PET-MAD-S v1.6.0 (83 atoms): 906 s on 8 vCPUs (Intel Xeon).", "search for a cluster's structures on the learned potential PET-OMat-S v1.0.0 (83 atoms): 284 s on 8 vCPUs (AMD EPYC).", "r²SCAN+rVV10 points of a first look at a cluster, in the DFT code, 5 runs (83 atoms): 273 to 409 s each on 8 vCPUs (AMD EPYC, AMD EPYC 9755, Intel Xeon).", "r²SCAN+rVV10 points of a first look at a cluster (first steps chosen on PET-MAD-S v1.6.0, corrected to them), in the DFT code, 3 runs (83 atoms): 430 to 580 s each on 8 vCPUs (AMD EPYC 9755).", "r²SCAN+rVV10 points of a first look at a cluster (first steps chosen on PET-OMat-S v1.0.0, corrected to them), in the DFT code, 6 runs (83 atoms): 295 to 502 s each on 8 vCPUs (AMD EPYC, AMD EPYC 9755, Intel Xeon).", "r²SCAN+rVV10 points that relax a cluster (first steps chosen on PET-MAD-S v1.6.0, corrected to them), in the DFT code, 3 runs (83 atoms): 357 to 1,702 s each on 8 vCPUs (AMD EPYC, Intel Xeon).", "r²SCAN+rVV10 points that relax a cluster, with the search for lower states, in the DFT code, 2 runs (83 atoms): 1,775 to 2,352 s each on 16 vCPUs (AMD EPYC, Intel Xeon).", "r²SCAN+rVV10 points that relax a cluster, with the search for lower states (first steps chosen on PET-MAD-S v1.6.0, corrected to them), in the DFT code (83 atoms): 2,030 s on 16 vCPUs (AMD EPYC).", "RPBE points that relax a cluster, with the search for lower states, in the DFT code, 2 runs (83 atoms): 841 to 1,876 s each on 16 vCPUs (Intel Xeon).", "PBEsol points that relax a cluster, with the search for lower states, in the DFT code, 3 runs (83 atoms): 722 to 2,037 s each on 16 vCPUs (AMD EPYC, Intel Xeon).", "r²SCAN+rVV10 single points of a cluster lifted off its slab, with the search for lower states, in the DFT code, 2 runs (3 atoms): 125 to 565 s each on 8 vCPUs (Intel Xeon)."]}